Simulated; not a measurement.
{"series": "The ideal strength of bcc Ta in tension along [1 1 1], by pressure", "what_changes": "the hydrostatic pressure", "about": "These values are gathered from the members' own records, and the series may have further members that aren't given here. A pair of members is compared in the methods that have both. The methods disagree on it if two put it in opposite orders, each by more than any stated margin, and it's otherwise too close to tell if one is within that margin. Signs are counted likewise. A percentage is null where the mean size is within the margin. Agreement between methods doesn't show that they're right.", "quantities": [{"quantity": "the peak stress, in GPa", "methods_and_checks": [{"for": ["-2 GPa", "4 GPa", "8 GPa"], "about": "The ideal strength is the first peak of the true stress against the engineering strain, along a path that keeps the cell's periodicity and the symmetry that the load leaves. It is an upper bound for a crystal with no defects, and real ones usually fail far below it. Each functional followed its own path in VASP 6.6.1 (a patched build). Values of this sort haven't been checked against measurements."}, {"for": ["0 GPa"], "about": "The ideal strength is the first peak of the true stress against the engineering strain, along a path that keeps the cell's periodicity and the symmetry that the load leaves. It is an upper bound for a crystal with no defects, and real ones usually fail far below it. Each functional followed its own path in VASP 6.6.1 (a patched build). On the cases calculated so far, the main method missed its check against published measurements, most of them taken from abstracts or at second hand: the limit in tension should be at least the strength of the best whiskers, nanowires and sheets, and was 2.4 times that at the median of 31 axes. But it was over 10% below in 5, mostly fcc metals along [1 1 0], whose measurements are themselves doubtful. Over all, the order was right in 84% of the pairs whose measurements differ by over 30%."}], "members": [{"member": "-2 GPa", "note": "In r²SCAN the path becomes unstable at about 19.7% strain and 20.5 GPa, which is 70% of its highest stress, by a soft phonon at q = (0.5, 0.5, 0). Beyond that the crystal would leave this path. It may fail there, or turn into a less symmetric form that carries more, which wasn't followed. In r²SCAN the structure changes abruptly, or the stress dips, just past 8.8% strain and 12.0 GPa, so its highest stress may be another form's.", "r2SCAN": 29.1, "PBEsol": 29.0, "RPBE": 25.7}, {"member": "0 GPa", "note": "In r²SCAN the path becomes unstable at about 19.8% strain and 21.5 GPa, which is 71% of its highest stress, by a soft phonon at q = (0.5, 0.5, 0). Beyond that the crystal would leave this path. It may fail there, or turn into a less symmetric form that carries more, which wasn't followed. In r²SCAN the structure changes abruptly, or the stress dips, just past 8.8% strain and 12.3 GPa, so its highest stress may be another form's.", "r2SCAN": 30.3, "PBEsol": 30.2, "RPBE": 26.9}, {"member": "4 GPa", "note": "In r²SCAN the path becomes unstable at about 20.1% strain and 23.5 GPa, which is 72% of its highest stress, by a soft phonon at q = (0.5, 0.5, 0). Beyond that the crystal would leave this path. It may fail there, or turn into a less symmetric form that carries more, which wasn't followed. In r²SCAN the structure changes abruptly, or the stress dips, just past 8.8% strain and 12.8 GPa, so its highest stress may be another form's.", "r2SCAN": 32.7, "PBEsol": 32.5, "RPBE": 29.3}, {"member": "8 GPa", "note": "In r²SCAN the path becomes unstable at about 20.3% strain and 25.4 GPa, which is 73% of its highest stress, by a soft phonon at q = (0.5, 0.5, 0). Beyond that the crystal would leave this path. It may fail there, or turn into a less symmetric form that carries more, which wasn't followed.", "r2SCAN": 34.9, "PBEsol": 34.8, "RPBE": 31.6}], "agreement": {"margin": 0.2, "all methods": {"on_each_member's_sign": {"agree": 4, "disagree": 0}, "on_each_pair's_order": {"agree": 6, "disagree": 0}}, "PBEsol against r2SCAN": {"on_each_member's_sign": {"agree": 4, "disagree": 0}, "on_each_pair's_order": {"agree": 6, "disagree": 0}, "mean_difference": -0.125, "mean_absolute_difference_as_percent_of_the_mean_size": 0.4, "mean_absolute_difference_in_changes_between_members_as_percent_of_their_mean_size": 1.5}, "RPBE against r2SCAN": {"on_each_member's_sign": {"agree": 4, "disagree": 0}, "on_each_pair's_order": {"agree": 6, "disagree": 0}, "mean_difference": -3.38, "mean_absolute_difference_as_percent_of_the_mean_size": 10.6, "mean_absolute_difference_in_changes_between_members_as_percent_of_their_mean_size": 1.5}}}, {"quantity": "the strain at the peak, in per cent", "methods_and_checks": [{"for": ["-2 GPa", "4 GPa", "8 GPa"], "about": "The ideal strength is the first peak of the true stress against the engineering strain, along a path that keeps the cell's periodicity and the symmetry that the load leaves. It is an upper bound for a crystal with no defects, and real ones usually fail far below it. Each functional followed its own path in VASP 6.6.1 (a patched build). Values of this sort haven't been checked against measurements."}, {"for": ["0 GPa"], "about": "The ideal strength is the first peak of the true stress against the engineering strain, along a path that keeps the cell's periodicity and the symmetry that the load leaves. It is an upper bound for a crystal with no defects, and real ones usually fail far below it. Each functional followed its own path in VASP 6.6.1 (a patched build). On the cases calculated so far, the main method missed its check against published measurements, most of them taken from abstracts or at second hand: the limit in tension should be at least the strength of the best whiskers, nanowires and sheets, and was 2.4 times that at the median of 31 axes. But it was over 10% below in 5, mostly fcc metals along [1 1 0], whose measurements are themselves doubtful. Over all, the order was right in 84% of the pairs whose measurements differ by over 30%."}], "members": [{"member": "-2 GPa", "note": "In r²SCAN the path becomes unstable at about 19.7% strain and 20.5 GPa, which is 70% of its highest stress, by a soft phonon at q = (0.5, 0.5, 0). Beyond that the crystal would leave this path. It may fail there, or turn into a less symmetric form that carries more, which wasn't followed. In r²SCAN the structure changes abruptly, or the stress dips, just past 8.8% strain and 12.0 GPa, so its highest stress may be another form's.", "r2SCAN": 37.5, "PBEsol": 35.0, "RPBE": 37.5}, {"member": "0 GPa", "note": "In r²SCAN the path becomes unstable at about 19.8% strain and 21.5 GPa, which is 71% of its highest stress, by a soft phonon at q = (0.5, 0.5, 0). Beyond that the crystal would leave this path. It may fail there, or turn into a less symmetric form that carries more, which wasn't followed. In r²SCAN the structure changes abruptly, or the stress dips, just past 8.8% strain and 12.3 GPa, so its highest stress may be another form's.", "r2SCAN": 37.5, "PBEsol": 35.0, "RPBE": 35.0}, {"member": "4 GPa", "note": "In r²SCAN the path becomes unstable at about 20.1% strain and 23.5 GPa, which is 72% of its highest stress, by a soft phonon at q = (0.5, 0.5, 0). Beyond that the crystal would leave this path. It may fail there, or turn into a less symmetric form that carries more, which wasn't followed. In r²SCAN the structure changes abruptly, or the stress dips, just past 8.8% strain and 12.8 GPa, so its highest stress may be another form's.", "r2SCAN": 37.5, "PBEsol": 35.0, "RPBE": 35.0}, {"member": "8 GPa", "note": "In r²SCAN the path becomes unstable at about 20.3% strain and 25.4 GPa, which is 73% of its highest stress, by a soft phonon at q = (0.5, 0.5, 0). Beyond that the crystal would leave this path. It may fail there, or turn into a less symmetric form that carries more, which wasn't followed.", "r2SCAN": 37.5, "PBEsol": 35.0, "RPBE": 35.0}], "agreement": {"margin": 2.0, "all methods": {"on_each_member's_sign": {"agree": 4, "disagree": 0}, "on_each_pair's_order": {"agree": 0, "disagree": 0, "too_close_to_tell": 6}}, "PBEsol against r2SCAN": {"on_each_member's_sign": {"agree": 4, "disagree": 0}, "on_each_pair's_order": {"agree": 0, "disagree": 0, "too_close_to_tell": 6}, "mean_difference": -2.5, "mean_absolute_difference_as_percent_of_the_mean_size": 6.7, "mean_absolute_difference_in_changes_between_members_as_percent_of_their_mean_size": null}, "RPBE against r2SCAN": {"on_each_member's_sign": {"agree": 4, "disagree": 0}, "on_each_pair's_order": {"agree": 0, "disagree": 0, "too_close_to_tell": 6}, "mean_difference": -1.88, "mean_absolute_difference_as_percent_of_the_mean_size": 5.0, "mean_absolute_difference_in_changes_between_members_as_percent_of_their_mean_size": null}}}]}